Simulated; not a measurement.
{"material": "amorphous Si₇₄Y₂₁Ti₅ oxide", "family": "silicate, aluminate and oxynitride glasses", "design": {"Al": 0, "Mg": 0, "Sr": 0, "La": 0, "Y": 21, "Sc": 0, "Ta": 0, "Ti": 5, "nitrogen": 0}, "nominal_atomic_percent": {"Si": 25.56, "Y": 7.25, "Ti": 1.73, "O": 65.46}, "method": "One small cell of this glass, which a learned potential quenched from the melt. r²SCAN in the DFT code relaxed the atoms without spin, in a cell whose volume the potential had set, and HSE06 was run on the result. A gap lies between a cell's highest filled and lowest empty levels at Γ, so tail and defect states count. The formation energy is from the elements' crystals and O₂ and N₂ molecules, with no correction. The quench is many orders of magnitude faster than any real melt's, and the glass has no hydrogen or pores, so a deposited film may be denser or lighter. This composition may crystallise or unmix when it is really melted.", "check_against_measurements": "None of these values has been checked against measurements.", "atoms_in_the_cell": {"O": 53, "Si": 21, "Ti": 1, "Y": 6}, "shows_crystalline_order": false, "formation_energy_ev_per_atom": -3.093, "r2scan_gap_ev": 3.795, "hse06_gap_ev": 5.133, "relaxation": {"converged": true, "steps": 10, "energy_change_ev": -0.143, "largest_force_left_ev_per_angstrom": 0.034}, "structure_from_the_learned_potential": {"cubic_cell_side_angstrom": 10.59, "positions_angstrom": {"O": [[3.977, 9.332, 10.358], [2.721, 1.677, 3.705], [4.015, 9.193, 2.567], [7.816, 8.368, 2.037], [10.24, 1.294, 7.076], [2.921, 0.759, 9.076], [7.773, 3.011, 2.843], [5.54, 6.179, 6.121], [10.521, 9.26, 7.669], [1.876, 2.311, 6.202], [8.208, 5.423, 5.755], [6.454, 4.0, 7.171], [6.229, 0.178, 9.924], [6.168, 6.692, 0.858], [1.89, 9.926, 5.285], [1.988, 7.597, 6.748], [7.66, 5.769, 2.768], [1.909, 8.615, 9.323], [5.405, 1.834, 2.747], [3.865, 8.185, 5.171], [0.202, 0.524, 9.584], [0.171, 1.558, 1.535], [9.633, 9.848, 3.435], [3.56, 9.486, 7.464], [3.557, 3.824, 4.788], [6.267, 4.287, 4.498], [1.514, 4.314, 2.64], [3.851, 1.931, 0.639], [4.781, 2.729, 8.824], [10.363, 7.005, 9.768], [9.287, 10.067, 0.811], [6.277, 0.312, 7.183], [4.12, 5.19, 0.005], [10.274, 3.85, 6.333], [0.66, 6.739, 1.887], [2.416, 3.382, 9.625], [8.469, 10.496, 8.482], [10.335, 6.412, 6.936], [9.959, 4.732, 0.785], [1.309, 9.92, 1.298], [4.382, 1.441, 5.792], [1.815, 5.811, 10.493], [5.678, 4.372, 1.856], [10.43, 5.525, 4.279], [5.766, 7.503, 3.425], [6.517, 4.493, 9.829], [6.953, 1.441, 4.886], [10.498, 2.038, 4.44], [2.404, 6.475, 3.89], [3.029, 5.474, 8.059], [5.61, 9.909, 4.695], [7.343, 2.214, 8.767], [7.381, 0.321, 2.404]], "Si": [[6.891, 1.617, 3.288], [3.142, 2.299, 5.176], [2.842, 4.958, 9.538], [9.824, 5.341, 5.853], [4.786, 8.722, 3.935], [2.742, 8.913, 6.156], [8.599, 9.771, 2.244], [0.231, 6.001, 0.376], [0.122, 0.236, 0.586], [0.247, 2.358, 6.002], [6.262, 3.38, 8.631], [5.673, 5.218, 0.4], [3.113, 9.715, 9.015], [6.86, 7.128, 2.289], [6.858, 4.397, 3.03], [3.492, 2.154, 9.656], [1.134, 5.803, 3.238], [7.036, 0.6, 8.618], [6.628, 5.044, 5.935], [10.02, 0.135, 8.191], [5.772, 0.611, 5.694]], "Ti": [[0.576, 7.659, 8.105]], "Y": [[10.124, 3.331, 2.455], [5.141, 0.155, 1.115], [0.99, 0.206, 3.562], [3.592, 3.267, 2.467], [3.442, 5.903, 5.879], [2.498, 8.185, 0.974]]}}, "structure_relaxed_by_dft": {"cubic_cell_side_angstrom": 10.59, "positions_angstrom": {"O": [[3.989, 9.343, 10.358], [2.718, 1.675, 3.712], [4.011, 9.186, 2.58], [7.779, 8.37, 1.998], [10.289, 1.298, 7.068], [2.928, 0.752, 9.039], [7.781, 3.011, 2.834], [5.554, 6.188, 6.079], [10.506, 9.27, 7.652], [1.9, 2.36, 6.186], [8.219, 5.441, 5.758], [6.441, 4.029, 7.183], [6.248, 0.189, 9.909], [6.063, 6.696, 0.899], [1.903, 9.919, 5.335], [2.007, 7.592, 6.807], [7.636, 5.772, 2.749], [1.906, 8.655, 9.322], [5.412, 1.818, 2.739], [3.857, 8.168, 5.188], [0.225, 0.509, 9.586], [0.17, 1.531, 1.541], [9.636, 9.791, 3.413], [3.609, 9.486, 7.471], [3.577, 3.839, 4.754], [6.308, 4.265, 4.517], [1.514, 4.311, 2.593], [3.862, 1.87, 0.628], [4.757, 2.749, 8.838], [10.332, 7.085, 9.804], [9.273, 10.065, 0.788], [6.275, 0.348, 7.187], [4.041, 5.122, 0.102], [10.288, 3.863, 6.32], [0.72, 6.732, 1.849], [2.382, 3.33, 9.666], [8.481, 10.545, 8.48], [10.341, 6.418, 6.935], [9.937, 4.764, 0.788], [1.285, 9.904, 1.319], [4.41, 1.496, 5.787], [1.747, 5.794, 10.344], [5.66, 4.359, 1.891], [10.448, 5.504, 4.254], [5.78, 7.536, 3.459], [6.455, 4.528, 9.845], [6.977, 1.442, 4.882], [10.518, 2.035, 4.436], [2.411, 6.44, 3.905], [3.174, 5.343, 8.066], [5.567, 9.95, 4.684], [7.332, 2.252, 8.781], [7.405, 0.326, 2.405]], "Si": [[6.894, 1.611, 3.285], [3.16, 2.322, 5.164], [2.833, 4.894, 9.531], [9.838, 5.353, 5.838], [4.766, 8.73, 3.959], [2.758, 8.902, 6.195], [8.606, 9.754, 2.228], [0.213, 6.018, 0.352], [0.114, 0.216, 0.585], [0.273, 2.378, 5.994], [6.233, 3.41, 8.644], [5.61, 5.206, 0.436], [3.136, 9.716, 9.007], [6.828, 7.136, 2.296], [6.857, 4.385, 3.041], [3.483, 2.13, 9.655], [1.156, 5.796, 3.217], [7.041, 0.646, 8.611], [6.643, 5.059, 5.944], [10.036, 0.156, 8.187], [5.778, 0.639, 5.691]], "Ti": [[0.539, 7.667, 8.116]], "Y": [[10.141, 3.32, 2.425], [5.179, 0.126, 1.111], [0.97, 0.181, 3.614], [3.556, 3.233, 2.455], [3.448, 5.879, 5.914], [2.493, 8.208, 0.94]]}}, "run_times": ["a learned potential's quench at 7 K/ps in LAMMPS, 4 melts to a run, 4 runs (397 to 402 atoms): 3,854 to 4,316 s each on 4 vCPUs (AMD EPYC).", "a learned potential's quench of 6 small cells in LAMMPS (81 atoms): 173 s on 4 vCPUs (AMD EPYC).", "r²SCAN relaxation, 6 runs (81 atoms): 55 to 154 s each on 16 vCPUs (Intel Xeon).", "r²SCAN single point, 6 runs (81 atoms): 10 to 17 s each on 16 vCPUs (Intel Xeon).", "HSE06 single point, 6 runs (81 atoms): 26 to 38 s each on 16 vCPUs (Intel Xeon)."]}